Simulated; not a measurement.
{"formula": "FrKTe2", "space_group": "P-62m", "property": "orbital make-up of the electronic states", "method": {"name": "r²SCAN+rVV10, with Löwdin's projections of the states", "program": "our DFT code", "known_error": "In our tests on 61 crystals, our DFT code and VASP agreed within 0.05 eV on a centre and 1 point on a share nine times in ten, but another choice of orbitals often changes a share by 10 to 60% of itself, and typically moves a centre by 0.1 eV, or by 0.3 for an early metal's d and 0.7 for a metal's p."}, "notes": ["Our DFT code projects the states on free atoms' orbitals, made orthogonal by Löwdin's method, and our own script averages over energy, so counts and shares are approximate.", "A shell's centre is the mean energy of the middle 80% of its filled states, over all its element's atoms, and its marks are the means around their 10% and 90% points. Its count includes its share of the bonds, so a formally empty shell has one too.", "Energies are from the valence-band top, and states are counted down to −17 eV. A shell may have gaps between its marks, so its centre is a mean and needn't be a level. Weight in a distant band can pull a mark far out, and the centre too.", "The shares of the highest filled and the lowest empty state are means over any states that are degenerate with them. Those within 0.3 eV can differ, since a flatter band nearby can outweigh that state.", "The rest of the states lies in shells that aren't named, such as most elements' outer s, or in no orbital, as between the atoms. Most metals' empty p shells aren't projected on, so their neighbours' counts and shares take in part of that weight.", "These states are calculated without spin–orbit coupling, which would split Te 5p.", "The remaining notes are on the crystal's structure and ground state.", "Nearly all the compounds of Fr from which the hull is built are copies of like elements' compounds, so a missing competing phase is likelier than usual.", "Without spin–orbit coupling, a narrow gap in r²SCAN+rVV10 of a compound of Sb, Te, Hg or Tl can be too wide as well as too narrow.", "With spin–orbit coupling a gap in r²SCAN+rVV10 is usually too narrow, so it needn't be nearer the real one than the gap without."], "structure": {"cell": {"a": 9.988, "c": 6.924}, "sites": [["Fr", "3f", 0.3552, 0, 0], ["K", "3g", 0.6812, 0, 0.5], ["Te", "2e", 0, 0, 0.2045], ["Te", "4h", "1/3", "2/3", 0.3001]], "relaxed_in": "r²SCAN+rVV10", "starting_structure": "a guess, made by putting other elements into another crystal's structure, with its cell estimated from like compounds, by learned potentials and a fit to DFT's volumes"}, "values": {"filled_shells": {"K 3p": {"electrons_per_atom": 6.0, "centre_eV": -14.2, "lower_mark_eV": -14.2, "upper_mark_eV": -14.2}, "Te 5s": {"electrons_per_atom": 1.8, "centre_eV": -10.18, "lower_mark_eV": -11.3, "upper_mark_eV": -8.3}, "Te 5p": {"electrons_per_atom": 4.8, "centre_eV": -1.44, "lower_mark_eV": -3.5, "upper_mark_eV": -0.2}}, "shares_within_0.3_eV_of_the_valence_band_top_percent": {"Te 5p": 95, "the rest": 5}, "shares_within_0.3_eV_of_the_conduction_band_bottom_percent": {"Te 5p": 79, "Te 5s": 9, "the rest": 12}, "shares_of_the_highest_filled_state_percent": {"Te 5p": 96, "the rest": 4}, "shares_of_the_lowest_empty_state_percent": {"Te 5p": 78, "Te 5s": 10, "the rest": 12}}, "ground_state": {"method": "r²SCAN+rVV10", "program": "our DFT code", "energy_above_hull_meV_per_atom": 66, "magnetic_order": "none"}, "notes_on_the_results": {"notes": ["The highest energy at which K 3p holds most of the states is −14.13 eV, and the next band begins 2.75 eV above that."]}, "run_times": {"this_property": ["Our DFT code, r²SCAN+rVV10 single point with density of states (12 atoms, 80 k-points, 392-point k-mesh for the density of states): 49 s on 16 vCPUs (Intel Xeon)."]}}